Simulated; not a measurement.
{"series": "Adsorption of the disubstituted silanes, SiH2X2, on bare α-quartz SiO₂(0001), closed by siloxane bridges", "what_changes": "the group X", "about": "These values are gathered from the members' own records, and the series may have further members that aren't given here. A pair of members is compared in the methods that have both. The methods disagree on it if two put it in opposite orders, each by more than any stated margin, and it's otherwise too close to tell if one is within that margin. Signs are counted likewise. A percentage is null where the mean size is within the margin. Agreement between methods doesn't show that they're right.", "quantities": [{"quantity": "adsorption energy, in eV", "methods_and_checks": ["Plane-wave PAW DFT, with one adsorbate in a periodic slab's cell. A learned potential proposed the poses, r²SCAN+rVV10 relaxed the best, and the other functionals took its lowest structure, which they relaxed again on metals and left as it was elsewhere, so another form may be lower in them. Each value is for the lowest structure found in which the adsorbate stays whole, counted from the clean slab and the free adsorbate, and is negative for binding. A member that reacted in every start, or in effect in its lowest structure, is missing. Reactions weren't searched for and no barrier was calculated, so a member with no remark on a lower product may be only metastable too. Members can also differ in their cell, as each one's coverage shows, and unlike surfaces in their slab's thickness and in how fully they're ended."], "members": [{"member": "SiH2I2", "note": "0.7 per nm²; no bond to the surface; its class is unchecked against measurements", "r²SCAN+rVV10": -0.31, "rev-vdW-DF2": -0.29, "RPBE-D3": -0.36, "HSE06-D3": -0.47, "ωB97M-V": -0.36}, {"member": "SiH2(NEt2)2", "note": "0.7 per nm²; no bond to the surface; its class is unchecked against measurements", "r²SCAN+rVV10": -0.57, "rev-vdW-DF2": -0.51, "RPBE-D3": -0.61, "HSE06-D3": -0.71, "ωB97M-V": -0.66}, {"member": "SiH2(NHtBu)2", "note": "0.7 per nm²; no bond to the surface; its class is unchecked against measurements", "r²SCAN+rVV10": -0.57, "rev-vdW-DF2": -0.52, "RPBE-D3": -0.6, "HSE06-D3": -0.71, "ωB97M-V": -0.65}], "agreement": {"margin": 0.05, "all methods": {"on_each_member's_sign": {"agree": 3, "disagree": 0}, "on_each_pair's_order": {"agree": 2, "disagree": 0, "too_close_to_tell": 1}}, "rev-vdW-DF2 against r²SCAN+rVV10": {"on_each_member's_sign": {"agree": 3, "disagree": 0}, "on_each_pair's_order": {"agree": 2, "disagree": 0, "too_close_to_tell": 1}, "mean_difference": 0.0433, "mean_absolute_difference_as_percent_of_the_mean_size": 9.0, "mean_absolute_difference_in_changes_between_members_as_percent_of_their_mean_size": 15.4}, "RPBE-D3 against r²SCAN+rVV10": {"on_each_member's_sign": {"agree": 3, "disagree": 0}, "on_each_pair's_order": {"agree": 2, "disagree": 0, "too_close_to_tell": 1}, "mean_difference": -0.04, "mean_absolute_difference_as_percent_of_the_mean_size": 8.3, "mean_absolute_difference_in_changes_between_members_as_percent_of_their_mean_size": 7.7}, "HSE06-D3 against r²SCAN+rVV10": {"on_each_member's_sign": {"agree": 3, "disagree": 0}, "on_each_pair's_order": {"agree": 2, "disagree": 0, "too_close_to_tell": 1}, "mean_difference": -0.147, "mean_absolute_difference_as_percent_of_the_mean_size": 30.3, "mean_absolute_difference_in_changes_between_members_as_percent_of_their_mean_size": 7.7}, "ωB97M-V against r²SCAN+rVV10": {"on_each_member's_sign": {"agree": 3, "disagree": 0}, "on_each_pair's_order": {"agree": 2, "disagree": 0, "too_close_to_tell": 1}, "mean_difference": -0.0733, "mean_absolute_difference_as_percent_of_the_mean_size": 15.2, "mean_absolute_difference_in_changes_between_members_as_percent_of_their_mean_size": 15.4}}}]}